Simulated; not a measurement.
{"formula": "Ba5In5Si", "space_group": "P-6m2", "property": "plasma frequency and Fermi velocity", "method": {"name": "r²SCAN", "program": "The DFT code and BoltzTraP2 26.3.1", "known_error": "In our tests on 28 metals, its plasma frequencies missed the measured ones by 13% in the median and were mostly too high, most of all in the magnets Fe and FeSn, at 1.7 and 2.6 times the measured."}, "notes": ["BoltzTraP2 interpolated the bands from 336 irreducible k-points. The sums over the Fermi surface are at 300 K, without spin–orbit coupling. The plasma frequency is Drude's, unscreened. All electrons are taken to have one mean free path λ, which isn't calculated. Correlations that make electrons heavier are left out."], "structure": {"cell": {"a": 6.268, "c": 11.438}, "sites": [["Ba", "1a", 0, 0, 0], ["Ba", "2h", "1/3", "2/3", 0.3143], ["Ba", "2i", "2/3", "1/3", 0.1957], ["In", "2g", 0, 0, 0.301], ["In", "3k", 0.8247, 0.1753, 0.5], ["Si", "1c", "1/3", "2/3", 0]], "relaxed_in": "r²SCAN", "starting_structure": "a guess, made by putting other elements into a structure that a learned potential had relaxed, and scaling its cell"}, "values": {"plasma_frequency_eV": 1.95, "rms_fermi_velocity_1e5_m_per_s": 3.62, "resistivity_times_mean_free_path_1e-16_ohm_m2": 50.2, "lowest_plasma_frequency_eV": 1.64, "highest_plasma_frequency_eV": 2.08, "resistivity_times_mean_free_path_along_best_axis_1e-16_ohm_m2": 46.1, "resistivity_times_mean_free_path_along_worst_axis_1e-16_ohm_m2": 61.1}, "ground_state": {"method": "r²SCAN", "program": "dft", "energy_above_hull_meV_per_atom": 86, "magnetic_order": "none"}, "notes_on_the_results": {"notes": ["The plasma frequency is 2.08 eV in the ab plane and 1.64 along c, with a root mean square of 1.95. On their own k-mesh, these sums have 0.39 states per eV and atom at the Fermi level.", "The resistivity times λ is 46.1 × 10⁻¹⁶ Ω m² in the ab plane and 61.1 along c, with a harmonic mean of 50.2."]}, "run_times": {"this_property": ["r²SCAN single point with band energies (11 atoms, 196 k-points, bands at 30 k-points): 32 s on 4 vCPUs (AMD EPYC).", "r²SCAN single point with band energies, 6 runs (11 atoms, 196 k-points): from 16 s (bands at 64 k-points) to 48 s (bands at 320 k-points) on 16 vCPUs, summing to 3.2 min.", "BoltzTraP2, band interpolation and Boltzmann transport, 4 runs (11 atoms, 6 bands): from 2 s (30 irreducible k-points) to 3 s (336 irreducible k-points) on 4 vCPUs (AMD EPYC), summing to 9 s.", "Together these used 54 vCPU-minutes."]}}